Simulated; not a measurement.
{"material": "P-3m1 Sc₂C(01-11) on P-42₁m BaS₃(100)", "family": "metals on semiconductors and insulators", "design": {"substrate": "BaS3", "film": "Sc2C", "fit": 1}, "method": "One abrupt interface between two stoichiometric slabs in vacuum, at 0 K, with the film strained to the substrate. Indices are on the axes of each space group's standard setting. Each crystal was relaxed beforehand in r²SCAN+rVV10 in VASP. The learned potential PET-MAD ranked its faces and endings, and with D3 chose the arrangement, and but for magnetic metals and some other magnets set the film's thinning and inner displacements and each slab's far face, which DFT holds as they are. r²SCAN+rVV10 in our DFT code (PAW, 480 eV, dipole correction) relaxed up to 6 Å on each side of the interface, and the same atoms of each slab alone, for up to three pairs of endings. The values are those of the pair with the highest work of separation less the cost of its two cuts, which is the potential's less what the bare slabs gain in DFT. Band edges are those of the unstrained bulk crystals in HSE06, plus any spin–orbit shift from r²SCAN in VASP, lined up by the atoms' potentials in each slab's middle, and followed to the interface along any field there.", "check_against_measurements": {"summary": "The barriers were compared with published measurements on 249 pairs, whatever face was measured and with a pair's two barriers related by its measured gap, and were 0.45 eV off for electrons and 0.53 for holes (root mean square), with the largest misses on wide gaps. Their differences between two substrates under one metal beat predicting none, though for electrons only narrowly without the gaps of over 5 eV, but those between two metals on one substrate didn't: they were 0.44 eV off against 0.38, though 70% of those measured at 0.2 eV or more had the right sign. The works were compared with those of 62 pairs, mostly from liquid drops on ceramics or glass and then raised by 28% (the median by which the solid metals' calculated surface energies exceed their liquids' measured surface tensions), and were 0.76 J/m² too high on average, most of all on nitrides, SiC and diamond, and their differences were worse than predicting none (1.04 against 0.54 J/m²). The dipole is unchecked. Where two metals' barriers were calculated to differ by 0.65 eV or more, the measured difference was typically a third of that, so a ranking of metals is the calculation's, and may not hold in real contacts. The 25 electron barriers that were calculated at 0.6 eV or less, with 1.5 eV or more for holes, were 0.5 eV too low on average. About a fifth of the library was added after this comparison: most of its magnets, ordered alloys and semimetals, every crystal of over 24 atoms, and those with Pr, Nd or a noble gas. Eleven electron barriers with those metals, seven of them Cr's, were then 0.77 eV off, or 0.43 without Cr on BN, which was 2.2 eV too low. Three more were stopped unfinished.", "properties": {"electron barrier": {"bar": "missed, with an error in a change of substrate of 0.63 eV, against a bar of 0.40 and 1.31 for predicting no change", "least_change_taken_as_resolved": "0.65 eV"}, "hole barrier": {"bar": "missed, with an error in a change of substrate of 0.80 eV, against a bar of 0.40 and 1.71 for predicting no change", "least_change_taken_as_resolved": "0.8 eV"}}, "failed": {"a barrier's change between two metals on one substrate": "an error of 0.44 eV, against a bar of 0.40 and 0.38 for predicting no change", "work of separation": "an error in a change of 1.04 J/m², against a bar of 0.45 and 0.54 for predicting no change"}}, "known_limit": "Against measurements of liquid metals on crystals with a gap, this method's works of separation did worse than predicting no change. They are those of ideal, clean faces, and can be many times the measured ones, above all on diamond, SiC and nitrides.", "warnings": ["Nothing tests how far the two crystals would react in time, or whether this interface could be grown. Other faces, endings or oxygen contents can give very different values."], "caution": "Some of these results are doubtful; see the notes after them.", "substrate": {"formula": "BaS3", "space_group": "P-42_1m", "lattice_lengths_A": [6.869, 6.869, 4.164], "face": "(100)", "cells_in_the_ending": 1, "outer_planes_before_relaxing": "S, BaS at 1.2 Å, S at 2.5 Å", "on_the_relaxed_bare_face": "each element's outermost atom lies at a depth of 0.0 Å for S and 1.5 Å for Ba", "hse06_gap_eV": 2.45, "r2scan_rvv10_gap_without_spin_orbit_coupling_eV": 1.77, "spin_orbit_coupling_included": true, "bare_ionisation_energy_eV": 5.89, "bare_electron_affinity_eV": 3.44}, "film": {"formula": "Sc2C", "space_group": "P-3m1", "lattice_lengths_A": [3.322, 3.322, 5.645], "face": "(01-11)", "cells_in_the_ending": 1, "outer_planes_before_relaxing": "ScC, Sc at 0.6 Å, ScC at 2.7 Å", "on_the_relaxed_bare_face": "each element's outermost atom lies at a depth of 0.0 Å for Sc and 0.3 Å for C", "note": "The lattice lengths are the unstrained crystal's, and the bare levels the strained film's.", "bare_work_function_eV": 3.16}, "fit": "4 cells of Sc₂C(01-11) on 3 of BaS₃(100), with [2-1-10] along [010], in 85.8 Å² and 132 atoms; the film is strained by +3.4% and −1.4% in the plane and −0.2% along its normal", "values": {"electron_barrier_eV": 1.14, "hole_barrier_eV": 1.31, "work_of_separation_J_per_m2": 2.99, "shortest_distance_across_A": 1.79, "interface_dipole_eV": -1.42}, "standard_errors": {}, "definitions": {"electron_barrier_eV": "The substrate's conduction edge less the Fermi level.", "hole_barrier_eV": "The Fermi level less the substrate's valence edge.", "work_of_separation_J_per_m2": "The energy to part the interface into two relaxed slabs, with the film still strained.", "shortest_distance_across_A": "The shortest distance between an atom of the substrate and one of the film.", "interface_dipole_eV": "How far joining raises the film's levels against the substrate's, from where a common vacuum level puts them."}, "search": ["the learned potential PET-MAD, with D3's dispersion, relaxed 32 placings, and has a work of separation of 3.06 J/m² for this one", "BaS₃ ends, before relaxing and in one cell of its face, in S, BaS at 1.2 Å, S at 2.5 Å", "Sc₂C ends, before relaxing and in one cell of its face, in ScC, Sc at 0.6 Å, ScC at 2.7 Å"], "other_endings": [], "bonding": "shortest distance across 1.79 Å (C–S, the film's atom first); contacts within 1.17 times their covalent radii and 0.7 Å of both atoms' shortest: C–S 1.2 per nm² at 1.79 Å, Sc–S 14.0 per nm² at 2.46–2.74 Å", "structure": {"cell_A": [[0.0, 6.869, 0.0], [-12.491, 0.0, 0.0], [0.0, 0.0, 46.08]], "symbols": "S Ba S S S Ba S S S Ba S S S Ba S S S Ba S S S Ba S S S Ba S S S Ba S S S Ba S S S Ba S S S Ba S S S Ba S S S Ba S S S Ba S S S Ba S S S Ba S S S Ba S S S Ba S S Sc C Sc Sc C Sc Sc C Sc Sc C Sc Sc C Sc Sc C Sc Sc C Sc Sc C Sc Sc C Sc Sc C Sc Sc C Sc Sc C Sc Sc C Sc Sc C Sc Sc C Sc Sc C Sc Sc C Sc Sc C Sc Sc C Sc Sc C Sc", "substrate_atoms": 72, "positions_from_the_learned_potential_A": [[-6.19, 1.43, 6.91], [-8.35, 3.36, 8.38], [-5.07, 0.14, 8.05], [-6.19, 5.71, 9.3], [-6.34, 2.17, 10.46], [-8.36, 6.82, 11.61], [-7.47, 3.41, 11.68], [-6.34, 4.67, 12.87], [-6.15, 1.23, 13.85], [-8.33, 3.43, 15.08], [-5.03, 0.0, 15.08], [-6.15, 5.64, 16.31], [-6.34, 2.2, 17.28], [-8.33, 0.0, 18.51], [-7.46, 3.43, 18.51], [-6.34, 4.67, 19.74], [-6.15, 1.23, 20.72], [-8.21, 3.32, 22.01], [-4.96, 6.84, 21.86], [-5.99, 5.55, 23.15], [-6.3, 2.33, 24.15], [-8.13, 0.05, 24.9], [-7.28, 1.72, 27.47], [-7.28, 5.15, 27.45], [-2.03, 1.43, 6.91], [-4.18, 3.36, 8.38], [-0.91, 0.14, 8.05], [-2.03, 5.71, 9.3], [-2.18, 2.17, 10.46], [-4.19, 6.82, 11.61], [-3.31, 3.41, 11.68], [-2.18, 4.67, 12.87], [-1.99, 1.23, 13.85], [-4.16, 3.43, 15.08], [-0.86, 0.0, 15.08], [-1.99, 5.64, 16.31], [-2.18, 2.2, 17.28], [-4.16, 0.0, 18.51], [-3.3, 3.43, 18.51], [-2.18, 4.67, 19.74], [-1.99, 1.23, 20.72], [-4.19, 3.32, 22.03], [-0.88, 6.84, 21.93], [-1.98, 5.68, 23.26], [-2.27, 2.59, 24.57], [-4.28, 0.4, 25.2], [-3.08, 3.23, 26.45], [-1.23, 0.02, 27.38], [-10.36, 1.43, 6.91], [-0.02, 3.36, 8.38], [-9.24, 0.14, 8.05], [-10.35, 5.71, 9.3], [-10.5, 2.17, 10.46], [-0.03, 6.82, 11.61], [-11.64, 3.41, 11.68], [-10.5, 4.67, 12.87], [-10.31, 1.23, 13.85], [0.0, 3.43, 15.08], [-9.19, 0.0, 15.08], [-10.31, 5.64, 16.31], [-10.5, 2.2, 17.28], [0.0, 0.0, 18.51], [-11.63, 3.43, 18.51], [-10.5, 4.67, 19.74], [-10.31, 1.23, 20.72], [-0.03, 3.52, 21.87], [-9.16, 6.8, 21.84], [-10.29, 5.57, 23.1], [-9.64, 2.85, 25.13], [-12.25, 0.43, 24.84], [-11.69, 3.36, 25.02], [-10.51, 5.67, 27.15], [-10.77, 5.23, 39.17], [-3.15, 5.23, 38.91], [-1.62, 0.08, 38.68], [-3.26, 5.23, 36.68], [-1.72, 0.09, 36.46], [-0.21, 5.23, 36.19], [-1.94, 0.08, 34.22], [-0.42, 5.24, 33.92], [-11.4, 0.07, 33.63], [-0.65, 5.23, 31.68], [-11.69, 0.09, 31.36], [-3.9, 0.04, 31.1], [-11.81, 0.17, 29.03], [-10.37, 1.84, 28.89], [-2.69, 5.12, 28.35], [-4.52, 3.51, 39.17], [-9.4, 3.52, 38.91], [-7.86, 5.23, 38.68], [-9.51, 3.52, 36.68], [-7.97, 5.24, 36.46], [-6.46, 3.52, 36.19], [-8.19, 5.24, 34.22], [-6.67, 3.52, 33.92], [-5.15, 5.23, 33.63], [-6.91, 3.5, 31.73], [-5.46, 5.22, 31.42], [-10.14, 5.26, 31.02], [-5.52, 5.2, 29.13], [-4.07, 0.04, 28.91], [-9.14, 3.39, 27.61], [-10.77, 1.8, 39.17], [-3.15, 1.8, 38.91], [-1.62, 3.52, 38.68], [-3.26, 1.8, 36.68], [-1.72, 3.52, 36.46], [-0.21, 1.8, 36.19], [-1.94, 3.52, 34.22], [-0.42, 1.8, 33.92], [-11.4, 3.51, 33.63], [-0.65, 1.81, 31.68], [-11.62, 3.53, 31.38], [-3.87, 3.5, 31.15], [-11.81, 3.47, 29.12], [-10.38, 5.23, 28.89], [-2.64, 1.77, 28.48], [-4.52, 0.08, 39.17], [-9.4, 0.08, 38.91], [-7.86, 1.8, 38.68], [-9.51, 0.08, 36.68], [-7.97, 1.8, 36.46], [-6.46, 0.08, 36.19], [-8.19, 1.8, 34.22], [-6.67, 0.08, 33.92], [-5.15, 1.79, 33.63], [-6.92, 0.07, 31.72], [-5.46, 1.78, 31.41], [-10.12, 1.79, 31.05], [-5.5, 1.78, 29.13], [-4.05, 3.49, 29.04], [-8.78, 0.08, 28.56]], "relaxed_positions_A": [[-6.19, 1.43, 6.91], [-8.35, 3.36, 8.38], [-5.07, 0.14, 8.05], [-6.19, 5.71, 9.3], [-6.34, 2.17, 10.46], [-8.36, 6.82, 11.61], [-7.47, 3.41, 11.68], [-6.34, 4.67, 12.87], [-6.15, 1.23, 13.85], [-8.33, 3.43, 15.08], [-5.03, 0.0, 15.08], [-6.15, 5.64, 16.31], [-6.34, 2.2, 17.28], [-8.33, 0.0, 18.51], [-7.46, 3.43, 18.51], [-6.34, 4.67, 19.74], [-6.15, 1.23, 20.72], [-8.21, 3.33, 22.02], [-4.96, 6.84, 21.85], [-5.97, 5.55, 23.15], [-6.27, 2.31, 24.14], [-8.11, 0.06, 24.9], [-7.33, 1.71, 27.48], [-7.33, 5.15, 27.44], [-2.03, 1.43, 6.91], [-4.18, 3.36, 8.38], [-0.91, 0.14, 8.05], [-2.03, 5.71, 9.3], [-2.18, 2.17, 10.46], [-4.19, 6.82, 11.61], [-3.31, 3.41, 11.68], [-2.18, 4.67, 12.87], [-1.99, 1.23, 13.85], [-4.16, 3.43, 15.08], [-0.86, 0.0, 15.08], [-1.99, 5.64, 16.31], [-2.18, 2.2, 17.28], [-4.16, 0.0, 18.51], [-3.3, 3.43, 18.51], [-2.18, 4.67, 19.74], [-1.99, 1.23, 20.72], [-4.18, 3.31, 22.02], [-0.87, 6.86, 21.94], [-1.95, 5.69, 23.27], [-2.24, 2.57, 24.56], [-4.23, 0.39, 25.22], [-3.09, 3.23, 26.43], [-1.3, 0.02, 27.33], [-10.36, 1.43, 6.91], [-0.02, 3.36, 8.38], [-9.24, 0.14, 8.05], [-10.35, 5.71, 9.3], [-10.5, 2.17, 10.46], [-0.03, 6.82, 11.61], [-11.64, 3.41, 11.68], [-10.5, 4.67, 12.87], [-10.31, 1.23, 13.85], [0.0, 3.43, 15.08], [-9.19, 0.0, 15.08], [-10.31, 5.64, 16.31], [-10.5, 2.2, 17.28], [0.0, 0.0, 18.51], [-11.63, 3.43, 18.51], [-10.5, 4.67, 19.74], [-10.31, 1.23, 20.72], [-0.04, 3.53, 21.84], [-9.16, 6.81, 21.84], [-10.29, 5.57, 23.1], [-9.66, 2.86, 25.14], [-12.21, 0.48, 24.87], [-11.68, 3.39, 24.9], [-10.69, 5.48, 27.24], [-10.71, 5.23, 39.23], [-3.1, 5.23, 38.97], [-1.56, 0.08, 38.75], [-3.21, 5.23, 36.75], [-1.67, 0.08, 36.52], [-0.16, 5.23, 36.26], [-1.89, 0.08, 34.29], [-0.37, 5.23, 33.99], [-11.35, 0.07, 33.69], [-0.62, 5.23, 31.74], [-11.64, 0.09, 31.45], [-3.88, 0.04, 31.12], [-11.9, 0.14, 29.08], [-10.46, 1.81, 28.87], [-2.71, 5.13, 28.37], [-4.47, 3.51, 39.23], [-9.35, 3.51, 38.97], [-7.81, 5.23, 38.75], [-9.45, 3.51, 36.75], [-7.92, 5.23, 36.52], [-6.41, 3.51, 36.26], [-8.13, 5.23, 34.29], [-6.62, 3.51, 33.99], [-5.1, 5.22, 33.69], [-6.87, 3.5, 31.81], [-5.42, 5.21, 31.46], [-10.12, 5.26, 31.1], [-5.55, 5.21, 29.15], [-4.12, 0.04, 28.93], [-9.18, 3.35, 27.65], [-10.71, 1.79, 39.23], [-3.1, 1.8, 38.97], [-1.56, 3.51, 38.75], [-3.21, 1.8, 36.75], [-1.67, 3.52, 36.52], [-0.16, 1.8, 36.26], [-1.89, 3.51, 34.29], [-0.37, 1.8, 33.99], [-11.35, 3.51, 33.69], [-0.62, 1.79, 31.75], [-11.61, 3.51, 31.43], [-3.84, 3.5, 31.16], [-11.84, 3.49, 29.19], [-10.41, 5.23, 29.0], [-2.66, 1.76, 28.48], [-4.47, 0.08, 39.23], [-9.35, 0.08, 38.97], [-7.81, 1.79, 38.75], [-9.45, 0.08, 36.75], [-7.92, 1.8, 36.52], [-6.41, 0.08, 36.26], [-8.13, 1.8, 34.29], [-6.62, 0.08, 33.99], [-5.1, 1.79, 33.69], [-6.89, 0.07, 31.78], [-5.41, 1.78, 31.45], [-10.1, 1.77, 31.05], [-5.53, 1.77, 29.16], [-4.1, 3.49, 29.03], [-8.87, 0.04, 28.51]], "largest_force_eV_per_A": 0.076}, "notes_on_the_results": {"warnings": ["The joined cell has rearranged, moving an atom of S in BaS₃ by 2.7 Å, and another search could end elsewhere.", "The crystals have begun to react or mix, and the values include that. These atoms have lost at least half of their shortest bonds to their own crystal, and are bonded to the other: 4 S of BaS₃ (from S to Sc) and 1 S of BaS₃ (from S to C)."]}, "run_times": ["structure search with the learned potential PET-MAD and D3 (132 atoms): 346 s on 16 vCPUs (AMD EPYC).", "r²SCAN+rVV10 potentials and edges of a bulk crystal in our DFT code (8 atoms): 10 s on 16 vCPUs (Intel Xeon).", "HSE06 band edges of a bulk crystal in our DFT code (8 atoms): 15 s on 16 vCPUs (Intel Xeon).", "r²SCAN+rVV10 relaxation of a slab in our DFT code, 3 runs (60 to 132 atoms): 57 to 259 s each on 16 vCPUs (AMD EPYC).", "r²SCAN+rVV10 single point of a slab in our DFT code (132 atoms): 252 s on 60 vCPUs (AMD EPYC).", "r²SCAN+rVV10 single point of a slab in our DFT code, 2 runs (60 to 72 atoms): 105 to 149 s each on 16 vCPUs (AMD EPYC, Intel Xeon)."]}